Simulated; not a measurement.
{"material": "P2₁/c Pd₇Se₂(001) on I-42d AgAlSe₂(101)", "family": "metals on semiconductors and insulators", "design": {"substrate": "AgAlSe2", "film": "Pd7Se2", "fit": 1}, "method": "One abrupt interface between two stoichiometric slabs in vacuum, at 0 K, with the film strained to the substrate. Indices are on the axes of each space group's standard setting. Each crystal was relaxed beforehand in r²SCAN+rVV10 in VASP. The learned potential PET-MAD ranked its faces and endings, and with D3 chose the arrangement, and but for magnetic metals and some other magnets set the film's thinning and inner displacements and each slab's far face, which DFT holds as they are. r²SCAN+rVV10 in our DFT code (PAW, 480 eV, dipole correction) relaxed up to 6 Å on each side of the interface, and the same atoms of each slab alone, for up to three pairs of endings. The values are those of the pair with the highest work of separation less the cost of its two cuts, which is the potential's less what the bare slabs gain in DFT. Band edges are those of the unstrained bulk crystals in HSE06, plus any spin–orbit shift from r²SCAN in VASP, lined up by the atoms' potentials in each slab's middle, and followed to the interface along any field there.", "check_against_measurements": {"summary": "The barriers were compared with published measurements on 249 pairs, whatever face was measured and with a pair's two barriers related by its measured gap, and were 0.45 eV off for electrons and 0.53 for holes (root mean square), with the largest misses on wide gaps. Their differences between two substrates under one metal beat predicting none, though for electrons only narrowly without the gaps of over 5 eV, but those between two metals on one substrate didn't: they were 0.44 eV off against 0.38, though 70% of those measured at 0.2 eV or more had the right sign. The works were compared with those of 62 pairs, mostly from liquid drops on ceramics or glass and then raised by 28% (the median by which the solid metals' calculated surface energies exceed their liquids' measured surface tensions), and were 0.76 J/m² too high on average, most of all on nitrides, SiC and diamond, and their differences were worse than predicting none (1.04 against 0.54 J/m²). The dipole is unchecked. Where two metals' barriers were calculated to differ by 0.65 eV or more, the measured difference was typically a third of that, so a ranking of metals is the calculation's, and may not hold in real contacts. The 25 electron barriers that were calculated at 0.6 eV or less, with 1.5 eV or more for holes, were 0.5 eV too low on average. About a fifth of the library was added after this comparison: most of its magnets, ordered alloys and semimetals, every crystal of over 24 atoms, and those with Pr, Nd or a noble gas. Eleven electron barriers with those metals, seven of them Cr's, were then 0.77 eV off, or 0.43 without Cr on BN, which was 2.2 eV too low. Three more were stopped unfinished.", "properties": {"electron barrier": {"bar": "missed, with an error in a change of substrate of 0.63 eV, against a bar of 0.40 and 1.31 for predicting no change", "least_change_taken_as_resolved": "0.65 eV"}, "hole barrier": {"bar": "missed, with an error in a change of substrate of 0.80 eV, against a bar of 0.40 and 1.71 for predicting no change", "least_change_taken_as_resolved": "0.8 eV"}}, "failed": {"a barrier's change between two metals on one substrate": "an error of 0.44 eV, against a bar of 0.40 and 0.38 for predicting no change", "work of separation": "an error in a change of 1.04 J/m², against a bar of 0.45 and 0.54 for predicting no change"}}, "known_limit": "Against measurements of liquid metals on crystals with a gap, this method's works of separation did worse than predicting no change. They are those of ideal, clean faces, and can be many times the measured ones, above all on diamond, SiC and nitrides. Our DFT code often warns that a k-mesh, which is shifted off Γ, lacks the crystal's symmetry. For 107 bulk crystals with that warning, the HSE06 gaps were within 0.1 eV of VASP's. Its effect on the slabs is untested.", "warnings": ["Nothing tests how far the two crystals would react in time, or whether this interface could be grown. Other faces, endings or oxygen contents can give very different values."], "caution": "Some of these results are doubtful; see the notes after them.", "substrate": {"formula": "AgAlSe2", "space_group": "I-42d", "lattice_lengths_A": [5.976, 5.976, 10.875], "face": "(101)", "cells_in_the_ending": 1, "outer_planes_before_relaxing": "Se, Al at 0.5 Å, Se at 1.1 Å, Al at 1.8 Å", "on_the_relaxed_bare_face": "each element's outermost atom lies at a depth of 0.0 Å for Se, 1.1 Å for Al and 2.9 Å for Ag", "hse06_gap_eV": 2.31, "r2scan_rvv10_gap_without_spin_orbit_coupling_eV": 1.78, "spin_orbit_coupling_included": true, "bare_ionisation_energy_eV": 6.39, "bare_electron_affinity_eV": 4.08}, "film": {"formula": "Pd7Se2", "space_group": "P2_1/c", "lattice_lengths_A": [5.568, 5.364, 9.458], "face": "(001)", "cells_in_the_ending": 1, "outer_planes_before_relaxing": "Pd, Pd at 0.7 Å, PdSe at 1.3 Å, Pd at 2.0 Å", "on_the_relaxed_bare_face": "each element's outermost atom lies at a depth of 0.0 Å for Se and 0.3 Å for Pd", "note": "The lattice lengths are the unstrained crystal's, and the bare levels the strained film's.", "bare_work_function_eV": 4.99}, "fit": "5 cells of Pd₇Se₂(001) on 4 of AgAlSe₂(101), with [120] along [010], in 148.3 Å² and 263 atoms; the film is strained by +1.3% and −2.0% in the plane and +0.7% along its normal", "values": {"electron_barrier_eV": 1.17, "hole_barrier_eV": 1.14, "work_of_separation_J_per_m2": 1.36, "shortest_distance_across_A": 2.4, "interface_dipole_eV": -0.25}, "standard_errors": {}, "definitions": {"electron_barrier_eV": "The substrate's conduction edge less the Fermi level.", "hole_barrier_eV": "The Fermi level less the substrate's valence edge.", "work_of_separation_J_per_m2": "The energy to part the interface into two relaxed slabs, with the film still strained.", "shortest_distance_across_A": "The shortest distance between an atom of the substrate and one of the film.", "interface_dipole_eV": "How far joining raises the film's levels against the substrate's, from where a common vacuum level puts them."}, "search": ["the learned potential PET-MAD, with D3's dispersion, relaxed 128 placings of 4 pairs of endings, and has a work of separation of 1.38 J/m² for this one", "AgAlSe₂ ends, before relaxing and in one cell of its face, in Se, Al at 0.5 Å, Se at 1.1 Å, Al at 1.8 Å", "Pd₇Se₂ ends, before relaxing and in one cell of its face, in Pd, Pd at 0.7 Å, PdSe at 1.3 Å, Pd at 2.0 Å"], "other_endings": ["in the same DFT with AgAlSe₂ ending in Ag, Se at 0.7 Å, Ag at 1.3 Å, Se at 2.2 Å, which ranks 0.10 J/m² behind: electron barrier 1.02 eV, hole barrier 1.29 eV, dipole +0.12 eV and work of separation 1.26 J/m², with a bare ionisation energy of 6.16 eV for AgAlSe₂ and Pd–Se nearest across (its joined cell's furthest atom, of Ag, moved 2.09 Å; less sure, for a rearranged joined cell and the start of a reaction or of mixing)", "in the same DFT with AgAlSe₂ ending in Ag, Se at 0.7 Å, Ag at 1.3 Å, Se at 2.2 Å and Pd₇Se₂ ending in Pd, PdSe at 0.6 Å, Pd at 1.3 Å, Pd at 2.1 Å, which ranks 0.29 J/m² behind: electron barrier 1.27 eV, hole barrier 1.04 eV, dipole −0.04 eV and work of separation 1.05 J/m², with a bare ionisation energy of 6.16 eV for AgAlSe₂, a bare work function of 5.09 eV for Pd₇Se₂ and Pd–Se nearest across (its joined cell's furthest atom, of Ag, moved 1.82 Å; less sure, for a rearranged joined cell and the start of a reaction or of mixing)"], "bonding": "shortest distance across 2.40 Å (Pd–Al, the film's atom first); contacts within 1.17 times their covalent radii and 0.7 Å of both atoms' shortest: Pd–Al 10.1 per nm² at 2.40–2.86 Å, Pd–Se 12.8 per nm² at 2.46–2.88 Å", "structure": {"cell_A": [[-11.952, 0.0, 0.0], [0.0, -12.409, 0.0], [0.0, 0.0, 48.0]], "symbols": "Ag Se Ag Se Al Se Al Se Ag Se Ag Se Al Se Al Se Ag Se Ag Se Al Se Al Se Ag Se Ag Se Al Se Al Se Ag Se Ag Se Al Se Al Se Ag Se Ag Se Al Se Al Se Ag Se Ag Se Al Se Al Se Ag Se Ag Se Al Se Al Se Ag Se Ag Se Al Se Al Se Ag Se Ag Se Al Se Al Se Ag Se Ag Se Al Se Al Se Ag Se Ag Se Al Se Al Se Ag Se Ag Se Al Se Al Se Ag Se Ag Se Al Se Al Se Ag Se Ag Se Al Se Al Se Ag Se Ag Se Al Se Al Se Pd Se Pd Pd Pd Pd Se Pd Pd Pd Se Pd Pd Pd Pd Se Pd Pd Pd Se Pd Pd Pd Pd Se Pd Pd Pd Se Pd Pd Pd Pd Se Pd Pd Pd Se Pd Pd Pd Pd Se Pd Pd Pd Se Pd Pd Pd Pd Se Pd Pd Pd Se Pd Pd Pd Pd Se Pd Pd Pd Se Pd Pd Pd Pd Se Pd Pd Pd Se Pd Pd Pd Pd Se Pd Pd Pd Se Pd Pd Pd Pd Se Pd Pd Pd Se Pd Pd Pd Pd Se Pd Pd Pd Se Pd Pd Pd Pd Se Pd Pd Pd Se Pd Pd Pd Pd Se Pd Pd Pd Se Pd Pd Pd Pd Se Pd Pd Pd Se Pd Pd Pd Pd Se Pd Pd", "substrate_atoms": 128, "positions_from_the_learned_potential_A": [[-3.23, -4.77, 7.59], [-5.1, -3.29, 6.99], [-3.32, -2.01, 8.37], [-7.33, -5.78, 8.85], [-5.9, -3.82, 9.14], [-1.25, -1.96, 9.92], [-5.98, -0.02, 10.56], [-4.49, -4.43, 11.02], [-2.99, -2.43, 11.86], [-4.7, -0.52, 12.52], [-5.98, -4.81, 13.17], [-1.49, -2.8, 14.02], [-5.98, -0.99, 14.48], [-4.26, -5.28, 15.13], [-2.99, -3.37, 15.79], [-4.48, -1.57, 16.25], [-5.98, -5.76, 17.1], [-7.69, -3.85, 17.75], [-5.98, -1.93, 18.41], [-4.48, -6.12, 19.25], [-2.99, -4.32, 19.72], [-4.26, -2.41, 20.37], [-2.99, -0.5, 21.03], [-7.47, -4.89, 21.49], [-5.94, -2.93, 22.36], [-1.65, -0.93, 22.93], [-2.96, -5.23, 23.71], [-4.32, -3.12, 24.42], [-2.98, -1.22, 24.92], [-7.03, -5.19, 25.51], [-5.48, -3.31, 26.53], [-1.14, -1.39, 26.43], [-0.24, -10.97, 7.59], [-2.11, -9.49, 6.99], [-0.33, -8.21, 8.37], [-4.35, -11.98, 8.85], [-2.91, -10.03, 9.14], [-10.22, -8.16, 9.92], [-2.99, -6.22, 10.56], [-1.5, -10.63, 11.02], [0.0, -8.63, 11.86], [-1.71, -6.72, 12.52], [-2.99, -11.02, 13.17], [-10.46, -9.0, 14.02], [-2.99, -7.2, 14.48], [-1.28, -11.49, 15.13], [0.0, -9.58, 15.79], [-1.49, -7.77, 16.25], [-2.99, -11.96, 17.1], [-4.7, -10.05, 17.75], [-2.99, -8.14, 18.41], [-1.49, -12.33, 19.25], [-11.95, -10.52, 19.72], [-1.28, -8.61, 20.37], [0.0, -6.7, 21.03], [-4.48, -11.1, 21.49], [-2.98, -9.09, 22.38], [-10.56, -7.31, 22.87], [-11.95, -11.41, 23.65], [-1.52, -9.54, 24.62], [-11.88, -7.81, 24.82], [-4.36, -11.66, 25.2], [-3.3, -10.02, 26.59], [-10.38, -8.4, 26.64], [-9.21, -4.77, 7.59], [-11.07, -3.29, 6.99], [-9.3, -2.01, 8.37], [-1.36, -5.78, 8.85], [-11.87, -3.82, 9.14], [-7.23, -1.96, 9.92], [-11.95, -0.02, 10.56], [-10.47, -4.43, 11.02], [-8.96, -2.43, 11.86], [-10.68, -0.52, 12.52], [-0.0, -4.81, 13.17], [-7.47, -2.8, 14.02], [0.0, -0.99, 14.48], [-10.24, -5.28, 15.13], [-8.96, -3.37, 15.79], [-10.46, -1.57, 16.25], [0.0, -5.76, 17.1], [-1.71, -3.85, 17.75], [-0.0, -1.93, 18.41], [-10.46, -6.12, 19.25], [-8.96, -4.32, 19.72], [-10.24, -2.41, 20.37], [-8.96, -0.5, 21.03], [-1.49, -4.89, 21.49], [-11.91, -2.92, 22.4], [-7.59, -0.93, 22.9], [-9.08, -5.36, 23.77], [-10.37, -3.12, 24.59], [-8.85, -1.32, 24.88], [-0.9, -5.74, 25.37], [-10.8, -4.92, 26.32], [-7.0, -1.38, 26.41], [-6.22, -10.97, 7.59], [-8.08, -9.49, 6.99], [-6.31, -8.21, 8.37], [-10.32, -11.98, 8.85], [-8.88, -10.03, 9.14], [-4.24, -8.16, 9.92], [-8.96, -6.22, 10.56], [-7.48, -10.63, 11.02], [-5.98, -8.63, 11.86], [-7.69, -6.72, 12.52], [-8.96, -11.02, 13.17], [-4.48, -9.0, 14.02], [-8.96, -7.2, 14.48], [-7.25, -11.49, 15.13], [-5.98, -9.58, 15.79], [-7.47, -7.77, 16.25], [-8.96, -11.96, 17.1], [-10.68, -10.05, 17.75], [-8.96, -8.14, 18.41], [-7.47, -12.33, 19.25], [-5.98, -10.52, 19.72], [-7.25, -8.61, 20.37], [-5.98, -6.7, 21.03], [-10.46, -11.1, 21.49], [-8.79, -9.28, 22.39], [-4.68, -7.12, 22.97], [-6.34, -11.08, 23.42], [-7.53, -9.15, 24.66], [-6.03, -7.32, 24.96], [-10.11, -11.84, 25.56], [-8.47, -10.36, 26.59], [-4.14, -7.66, 26.38], [-0.43, -12.31, 40.32], [-0.45, -2.29, 41.01], [-2.48, -1.82, 39.83], [-5.7, -11.94, 39.59], [-2.91, -11.42, 39.1], [-0.62, -0.88, 37.85], [-4.23, -1.02, 38.31], [-2.56, -3.02, 37.34], [-6.19, -0.56, 36.83], [-2.91, -0.39, 36.26], [-1.03, -2.12, 35.64], [-4.65, -2.41, 35.39], [-4.79, -11.48, 34.83], [-2.09, -10.91, 34.03], [-2.17, -1.33, 33.48], [-4.58, -0.95, 33.19], [-4.31, -3.45, 32.68], [-3.9, -11.28, 32.01], [-1.18, -11.6, 31.22], [-0.88, -1.78, 31.04], [-3.35, -1.41, 30.75], [-3.36, -4.34, 30.09], [-2.96, -10.79, 28.97], [-1.27, -0.71, 28.8], [-3.98, -0.65, 28.48], [-2.95, -2.76, 27.54], [-4.39, -5.23, 27.53], [-2.82, -7.34, 40.32], [-2.84, -9.73, 41.01], [-4.87, -9.27, 39.83], [-8.09, -6.98, 39.59], [-5.3, -6.46, 39.1], [-3.01, -8.33, 37.85], [-6.62, -8.46, 38.31], [-4.95, -10.46, 37.34], [-8.58, -8.0, 36.83], [-5.3, -7.83, 36.26], [-3.42, -9.56, 35.64], [-7.04, -9.85, 35.39], [-7.18, -6.51, 34.83], [-4.48, -5.94, 34.03], [-4.56, -8.77, 33.48], [-6.97, -8.4, 33.19], [-6.64, -10.95, 32.73], [-6.42, -6.31, 32.11], [-3.71, -6.75, 31.42], [-3.33, -9.17, 30.89], [-5.76, -9.0, 30.86], [-5.5, -11.64, 29.8], [-5.64, -6.58, 29.48], [-3.04, -7.54, 28.77], [-7.26, -7.93, 28.18], [-5.15, -9.26, 28.15], [-6.22, -11.49, 27.03], [-5.21, -2.38, 40.32], [-5.23, -4.77, 41.01], [-7.26, -4.3, 39.83], [-10.48, -2.01, 39.59], [-7.69, -1.49, 39.1], [-5.4, -3.36, 37.85], [-9.01, -3.5, 38.31], [-7.34, -5.5, 37.34], [-10.97, -3.04, 36.83], [-7.7, -2.87, 36.26], [-5.81, -4.6, 35.64], [-9.43, -4.89, 35.39], [-9.57, -1.55, 34.83], [-6.87, -0.98, 34.03], [-6.95, -3.81, 33.48], [-9.36, -3.44, 33.19], [-9.08, -5.95, 32.72], [-8.79, -1.38, 32.04], [-6.12, -1.62, 31.36], [-5.71, -4.38, 30.82], [-8.12, -3.89, 30.71], [-8.33, -6.76, 30.03], [-7.62, -0.94, 28.79], [-5.35, -2.71, 28.95], [-9.02, -3.03, 28.54], [-7.15, -4.66, 28.08], [-8.92, -6.42, 26.68], [-7.6, -9.83, 40.32], [-7.62, -12.21, 41.01], [-9.65, -11.75, 39.83], [-0.92, -9.46, 39.59], [-10.08, -8.94, 39.1], [-7.79, -10.81, 37.85], [-11.4, -10.94, 38.31], [-9.73, -0.54, 37.34], [-1.41, -10.49, 36.83], [-10.09, -10.31, 36.26], [-8.2, -12.04, 35.64], [-11.82, -12.33, 35.39], [-0.01, -9.0, 34.83], [-9.26, -8.42, 34.03], [-9.34, -11.25, 33.48], [-11.75, -10.88, 33.19], [-11.4, -0.94, 32.78], [-11.14, -8.8, 32.04], [-8.48, -9.19, 31.44], [-7.81, -11.94, 30.81], [-10.23, -11.38, 30.78], [-10.56, -1.74, 29.93], [-10.32, -8.77, 29.28], [-7.85, -10.18, 28.95], [-11.92, -10.92, 28.98], [-9.93, -12.02, 28.1], [-11.02, -2.59, 27.17], [-9.99, -4.86, 40.32], [-10.02, -7.25, 41.01], [-0.09, -6.79, 39.83], [-3.31, -4.5, 39.59], [-0.52, -3.98, 39.1], [-10.18, -5.85, 37.85], [-1.84, -5.98, 38.31], [-0.17, -7.98, 37.34], [-3.8, -5.52, 36.83], [-0.52, -5.35, 36.26], [-10.59, -7.08, 35.64], [-2.26, -7.37, 35.39], [-2.4, -4.03, 34.83], [-11.65, -3.46, 34.03], [-11.73, -6.29, 33.48], [-2.19, -5.92, 33.19], [-1.84, -8.41, 32.74], [-1.59, -3.84, 32.08], [-10.86, -4.2, 31.37], [-10.61, -6.73, 30.87], [-1.04, -6.22, 30.51], [-1.02, -8.95, 29.98], [-0.67, -3.54, 29.25], [-10.33, -5.08, 28.75], [-2.03, -5.3, 28.32], [-0.25, -6.91, 27.78], [-1.02, -9.57, 27.16]], "relaxed_positions_A": [[-3.23, -4.77, 7.59], [-5.1, -3.29, 6.99], [-3.32, -2.01, 8.37], [-7.33, -5.78, 8.85], [-5.9, -3.82, 9.14], [-1.25, -1.96, 9.92], [-5.98, -0.02, 10.56], [-4.49, -4.43, 11.02], [-2.99, -2.43, 11.86], [-4.7, -0.52, 12.52], [-5.98, -4.81, 13.17], [-1.49, -2.8, 14.02], [-5.98, -0.99, 14.48], [-4.26, -5.28, 15.13], [-2.99, -3.37, 15.79], [-4.48, -1.57, 16.25], [-5.98, -5.76, 17.1], [-7.69, -3.85, 17.75], [-5.98, -1.93, 18.41], [-4.48, -6.12, 19.25], [-2.99, -4.32, 19.72], [-4.26, -2.41, 20.37], [-2.99, -0.5, 21.03], [-7.47, -4.89, 21.49], [-5.98, -2.9, 22.31], [-1.69, -0.94, 22.96], [-2.96, -5.22, 23.7], [-4.37, -3.13, 24.39], [-3.02, -1.26, 24.97], [-7.1, -5.21, 25.49], [-5.49, -3.38, 26.51], [-1.12, -1.37, 26.45], [-0.24, -10.97, 7.59], [-2.11, -9.49, 6.99], [-0.33, -8.21, 8.37], [-4.35, -11.98, 8.85], [-2.91, -10.03, 9.14], [-10.22, -8.16, 9.92], [-2.99, -6.22, 10.56], [-1.5, -10.63, 11.02], [0.0, -8.63, 11.86], [-1.71, -6.72, 12.52], [-2.99, -11.02, 13.17], [-10.46, -9.0, 14.02], [-2.99, -7.2, 14.48], [-1.28, -11.49, 15.13], [0.0, -9.58, 15.79], [-1.49, -7.77, 16.25], [-2.99, -11.96, 17.1], [-4.7, -10.05, 17.75], [-2.99, -8.14, 18.41], [-1.49, -12.33, 19.25], [-11.95, -10.52, 19.72], [-1.28, -8.61, 20.37], [0.0, -6.7, 21.03], [-4.48, -11.1, 21.49], [-2.95, -9.09, 22.42], [-10.56, -7.32, 22.86], [-11.95, -11.44, 23.65], [-1.49, -9.55, 24.65], [-11.89, -7.79, 24.8], [-4.34, -11.64, 25.23], [-3.35, -10.0, 26.66], [-10.42, -8.42, 26.63], [-9.21, -4.77, 7.59], [-11.07, -3.29, 6.99], [-9.3, -2.01, 8.37], [-1.36, -5.78, 8.85], [-11.87, -3.82, 9.14], [-7.23, -1.96, 9.92], [-11.95, -0.02, 10.56], [-10.47, -4.43, 11.02], [-8.96, -2.43, 11.86], [-10.68, -0.52, 12.52], [0.0, -4.81, 13.17], [-7.47, -2.8, 14.02], [0.0, -0.99, 14.48], [-10.24, -5.28, 15.13], [-8.96, -3.37, 15.79], [-10.46, -1.57, 16.25], [0.0, -5.76, 17.1], [-1.71, -3.85, 17.75], [0.0, -1.93, 18.41], [-10.46, -6.12, 19.25], [-8.96, -4.32, 19.72], [-10.24, -2.41, 20.37], [-8.96, -0.5, 21.03], [-1.49, -4.89, 21.49], [-11.93, -2.89, 22.38], [-7.61, -0.92, 22.91], [-9.09, -5.33, 23.71], [-10.4, -3.13, 24.59], [-8.86, -1.35, 24.9], [-0.94, -5.74, 25.41], [-10.86, -4.89, 26.38], [-7.01, -1.43, 26.41], [-6.22, -10.97, 7.59], [-8.08, -9.49, 6.99], [-6.31, -8.21, 8.37], [-10.32, -11.98, 8.85], [-8.88, -10.03, 9.14], [-4.24, -8.16, 9.92], [-8.96, -6.22, 10.56], [-7.48, -10.63, 11.02], [-5.98, -8.63, 11.86], [-7.69, -6.72, 12.52], [-8.96, -11.02, 13.17], [-4.48, -9.0, 14.02], [-8.96, -7.2, 14.48], [-7.25, -11.49, 15.13], [-5.98, -9.58, 15.79], [-7.47, -7.77, 16.25], [-8.96, -11.96, 17.1], [-10.68, -10.05, 17.75], [-8.96, -8.14, 18.41], [-7.47, -12.33, 19.25], [-5.98, -10.52, 19.72], [-7.25, -8.61, 20.37], [-5.98, -6.7, 21.03], [-10.46, -11.1, 21.49], [-8.78, -9.29, 22.39], [-4.7, -7.13, 22.99], [-6.34, -11.08, 23.41], [-7.52, -9.16, 24.68], [-6.04, -7.33, 24.99], [-10.08, -11.85, 25.57], [-8.38, -10.44, 26.61], [-4.11, -7.59, 26.38], [-0.45, -12.32, 40.34], [-0.47, -2.3, 41.03], [-2.5, -1.83, 39.85], [-5.72, -11.95, 39.61], [-2.92, -11.43, 39.12], [-0.64, -0.89, 37.87], [-4.25, -1.03, 38.33], [-2.57, -3.03, 37.36], [-6.2, -0.57, 36.85], [-2.93, -0.4, 36.28], [-1.05, -2.13, 35.66], [-4.67, -2.42, 35.41], [-4.81, -11.49, 34.85], [-2.11, -10.92, 34.05], [-2.18, -1.34, 33.5], [-4.6, -0.97, 33.21], [-4.32, -3.47, 32.72], [-3.93, -11.24, 32.04], [-1.18, -11.58, 31.25], [-0.88, -1.78, 31.01], [-3.35, -1.34, 30.8], [-3.28, -4.17, 30.07], [-3.02, -10.77, 29.02], [-1.34, -0.65, 28.8], [-4.0, -0.67, 28.53], [-3.01, -2.71, 27.43], [-4.34, -5.24, 27.61], [-2.84, -7.36, 40.34], [-2.86, -9.74, 41.03], [-4.89, -9.28, 39.85], [-8.11, -6.99, 39.61], [-5.31, -6.47, 39.12], [-3.03, -8.34, 37.87], [-6.64, -8.47, 38.33], [-4.96, -10.47, 37.36], [-8.6, -8.02, 36.85], [-5.32, -7.84, 36.28], [-3.44, -9.57, 35.66], [-7.06, -9.86, 35.41], [-7.2, -6.53, 34.85], [-4.5, -5.95, 34.05], [-4.58, -8.78, 33.5], [-6.99, -8.41, 33.21], [-6.68, -10.96, 32.74], [-6.41, -6.33, 32.14], [-3.66, -6.64, 31.37], [-3.35, -9.12, 30.92], [-5.77, -8.99, 30.88], [-5.51, -11.66, 29.86], [-5.69, -6.59, 29.49], [-3.08, -7.62, 28.77], [-7.35, -7.92, 28.18], [-5.22, -9.24, 28.15], [-6.18, -11.55, 27.06], [-5.23, -2.39, 40.34], [-5.25, -4.78, 41.03], [-7.28, -4.32, 39.85], [-10.5, -2.02, 39.61], [-7.7, -1.51, 39.12], [-5.42, -3.38, 37.87], [-9.03, -3.51, 38.33], [-7.36, -5.51, 37.36], [-10.99, -3.05, 36.85], [-7.71, -2.88, 36.28], [-5.83, -4.61, 35.66], [-9.45, -4.9, 35.41], [-9.59, -1.56, 34.85], [-6.89, -0.99, 34.05], [-6.97, -3.82, 33.5], [-9.38, -3.45, 33.21], [-9.07, -5.96, 32.75], [-8.8, -1.4, 32.06], [-6.13, -1.68, 31.37], [-5.62, -4.44, 30.83], [-8.03, -3.87, 30.68], [-8.33, -6.75, 30.07], [-7.59, -0.92, 28.8], [-5.36, -2.73, 28.96], [-9.0, -3.03, 28.55], [-7.15, -4.7, 28.03], [-8.99, -6.43, 26.66], [-7.62, -9.84, 40.34], [-7.64, -12.22, 41.03], [-9.67, -11.76, 39.85], [-0.94, -9.47, 39.61], [-10.1, -8.95, 39.12], [-7.81, -10.82, 37.87], [-11.42, -10.96, 38.33], [-9.75, -0.55, 37.36], [-1.42, -10.5, 36.85], [-10.1, -10.33, 36.28], [-8.22, -12.06, 35.66], [-11.84, -12.34, 35.41], [-0.03, -9.01, 34.85], [-9.28, -8.43, 34.05], [-9.36, -11.26, 33.5], [-11.77, -10.89, 33.21], [-11.43, -0.96, 32.79], [-11.16, -8.82, 32.09], [-8.5, -9.19, 31.45], [-7.82, -11.95, 30.82], [-10.23, -11.39, 30.79], [-10.53, -1.74, 29.94], [-10.33, -8.79, 29.34], [-7.83, -10.17, 28.97], [-11.91, -10.91, 29.0], [-9.9, -12.0, 28.12], [-10.96, -2.54, 27.15], [-10.01, -4.87, 40.34], [-10.03, -7.26, 41.03], [-0.11, -6.8, 39.85], [-3.33, -4.51, 39.61], [-0.53, -3.99, 39.12], [-10.2, -5.86, 37.87], [-1.86, -5.99, 38.33], [-0.18, -7.99, 37.36], [-3.81, -5.53, 36.85], [-0.54, -5.36, 36.28], [-10.61, -7.09, 35.66], [-2.28, -7.38, 35.41], [-2.42, -4.04, 34.85], [-11.67, -3.47, 34.05], [-11.75, -6.3, 33.5], [-2.21, -5.93, 33.21], [-1.88, -8.41, 32.77], [-1.56, -3.85, 32.09], [-10.82, -4.16, 31.35], [-10.58, -6.75, 30.96], [-0.97, -6.2, 30.52], [-1.01, -8.96, 30.03], [-0.64, -3.5, 29.18], [-10.3, -5.09, 28.8], [-1.99, -5.37, 28.4], [-0.15, -6.95, 27.87], [-1.06, -9.54, 27.21]], "largest_force_eV_per_A": 0.026}, "notes_on_the_results": {"warnings": ["The joined cell has rearranged, moving an atom of Al in AgAlSe₂ by 1.5 Å, and another search could end elsewhere.", "The crystals have begun to react or mix, and the values include that. These atoms have lost at least half of their shortest bonds to their own crystal, and are bonded to the other: 1 Se of AgAlSe₂ (from Al to Pd).", "In the joined cell, through much of the slab of Pd₇Se₂, some distances between neighbours have changed by about 0.3 Å beyond any strain, so it may no longer have the structure that is named."]}, "run_times": ["structure search with the learned potential PET-MAD and D3 (263 atoms): 937 s on 16 vCPUs (AMD EPYC).", "r²SCAN+rVV10 potentials and edges of a bulk crystal in our DFT code (8 atoms): 6 s on 16 vCPUs (AMD EPYC).", "HSE06 band edges of a bulk crystal in our DFT code (8 atoms): 9 s on 16 vCPUs (AMD EPYC).", "r²SCAN+rVV10 relaxation of a slab in our DFT code, 7 runs (128 to 263 atoms): 135 to 2,121 s each on 16 vCPUs (AMD EPYC, Intel Xeon).", "r²SCAN+rVV10 single point of a slab in our DFT code, 3 runs (263 atoms): 397 to 479 s each on 60 vCPUs (Intel Xeon).", "r²SCAN+rVV10 single point of a slab in our DFT code, 4 runs (128 to 135 atoms): 183 to 357 s each on 16 vCPUs (Intel Xeon)."]}